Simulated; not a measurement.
{"material": "Cmcm CaPtO₃(110) on Fd-3m La₂Zr₂O₇(110)", "family": "junctions of semiconductors and insulators", "design": {"substrate": "La2Zr2O7", "film": "CaPtO3", "fit": 1}, "method": "One abrupt interface between two stoichiometric slabs in vacuum, at 0 K, with the film strained to the substrate. Indices are on the axes of each space group's standard setting. Each crystal was relaxed beforehand in r²SCAN+rVV10 in VASP. The learned potential PET-MAD ranked its faces and endings, and with D3 chose the arrangement, and but for magnetic metals and some other magnets set the film's thinning and inner displacements and each slab's far face, which DFT holds as they are. r²SCAN+rVV10 in our DFT code (PAW, 480 eV, dipole correction) relaxed up to 6 Å on each side of the interface, and the same atoms of each slab alone, for up to three pairs of endings. The values are those of the pair with the highest work of separation less the cost of its two cuts, which is the potential's less what the bare slabs gain in DFT. Band edges are those of the unstrained bulk crystals in HSE06, plus any spin–orbit shift from r²SCAN in VASP, lined up by the atoms' potentials in each slab's middle, and followed to the interface along any field there.", "check_against_measurements": {"summary": "The valence offsets were compared with published measurements on 103 pairs, whatever face was measured, and the conduction offsets on 40, many of them derived from measured gaps. They were 0.91 and 0.93 eV off (root mean square). Half of the valence offsets were within 0.38 eV, but 19 missed by over 1 eV, and the worst by 3.9 eV. Sorted afterwards, those with a face that is said to be made neutral by a partly filled plane, or with a warning of a field, did no better than predicting no change, and those with a gap of over 6 eV were about 1.2 eV off. The work and the dipole are unchecked. About a fifth of the library was added after this comparison: most of its magnets, ordered alloys and semimetals, every crystal of over 24 atoms, and those with Pr, Nd or a noble gas.", "properties": {"valence offset": {"bar": "missed, with a mean error in a change of 0.92 eV, against a bar of 0.35 and 1.76 for predicting no change", "least_change_taken_as_resolved": "0.95 eV"}, "conduction offset": {"bar": "missed, with a mean error in a change of 0.70 eV, against a bar of 0.35 and 1.42 for predicting no change", "least_change_taken_as_resolved": "0.95 eV"}}}, "known_limit": "Our DFT code often warns that a k-mesh, which is shifted off Γ, lacks the crystal's symmetry. For 107 bulk crystals with that warning, the HSE06 gaps were within 0.1 eV of VASP's. Its effect on the slabs is untested.", "warnings": ["Nothing tests how far the two crystals would react in time, or whether this interface could be grown. Other faces, endings or oxygen contents can give very different values."], "caution": "Some of these results are doubtful; see the notes after them.", "substrate": {"formula": "La2Zr2O7", "space_group": "Fd-3m", "lattice_lengths_A": [10.784, 10.784, 10.784], "face": "(110)", "cells_in_the_ending": 1, "outer_planes_before_relaxing": "O₂, LaZr at 0.3 Å, O₂ at 0.7 Å, La₂Zr₂O₆ at 2.2 Å (the cut goes through a plane of O₄, and leaves it partly filled, with O₂)", "on_the_relaxed_bare_face": "each element's outermost atom lies at a depth of 0.0 Å for O, 0.2 Å for La and 0.3 Å for Zr", "hse06_gap_eV": 5.55, "r2scan_rvv10_gap_without_spin_orbit_coupling_eV": 4.49, "spin_orbit_coupling_included": true, "bare_ionisation_energy_eV": 6.64, "bare_electron_affinity_eV": 1.1}, "film": {"formula": "CaPtO3", "space_group": "Cmcm", "lattice_lengths_A": [3.142, 9.849, 7.357], "face": "(110)", "cells_in_the_ending": 1, "outer_planes_before_relaxing": "O₂, Ca at 0.4 Å, Pt₂O at 1.0 Å, O at 1.4 Å", "on_the_relaxed_bare_face": "each element's outermost atom lies at a depth of 0.0 Å for O, 0.4 Å for Ca and 1.1 Å for Pt", "note": "The lattice lengths are the unstrained crystal's, and the bare levels the strained film's.", "hse06_gap_eV": 3.11, "r2scan_rvv10_gap_without_spin_orbit_coupling_eV": 1.64, "spin_orbit_coupling_included": true, "bare_ionisation_energy_eV": 6.06, "bare_electron_affinity_eV": 2.96}, "fit": "2 cells of CaPtO₃(110) on 1 of La₂Zr₂O₇(110), with [001] along [1-10], in 82.2 Å² and 270 atoms; the film is strained by +4.3% and +3.6% in the plane and −1.7% along its normal", "values": {"valence_offset_eV": 1.22, "conduction_offset_eV": -1.22, "work_of_separation_J_per_m2": 1.46, "shortest_distance_across_A": 2.07, "interface_dipole_eV": 0.64, "alignment": "straddling (type I), with the lower conduction edge in CaPtO₃ and the higher valence edge in CaPtO₃"}, "standard_errors": {}, "definitions": {"valence_offset_eV": "The film's valence edge less the substrate's.", "conduction_offset_eV": "The film's conduction edge less the substrate's.", "work_of_separation_J_per_m2": "The energy to part the interface into two relaxed slabs, with the film still strained.", "shortest_distance_across_A": "The shortest distance between an atom of the substrate and one of the film.", "interface_dipole_eV": "How far joining raises the film's levels against the substrate's, from where a common vacuum level puts them."}, "search": ["the learned potential PET-MAD, with D3's dispersion, relaxed 32 placings of 2 pairs of endings, and has a work of separation of 1.65 J/m² for this one", "La₂Zr₂O₇ ends, before relaxing and in one cell of its face, in O₂, LaZr at 0.3 Å, O₂ at 0.7 Å, La₂Zr₂O₆ at 2.2 Å (the cut goes through a plane of O₄, and leaves it partly filled, with O₂)", "CaPtO₃ ends, before relaxing and in one cell of its face, in O₂, Ca at 0.4 Å, Pt₂O at 1.0 Å, O at 1.4 Å"], "other_endings": ["in the same DFT with CaPtO₃ ending in O, O at 0.8 Å, Ca at 1.1 Å, Pt₂O at 1.8 Å (the cut goes through a plane of O₂, and leaves it partly filled, with O), which ranks 0.58 J/m² behind: valence offset +1.08 eV, conduction offset −1.36 eV, dipole +1.19 eV and work of separation 1.10 J/m², with a bare ionisation energy of 6.75 eV for CaPtO₃ and Pt–O nearest across (its joined cell's furthest atom, of O, moved 1.16 Å; less sure, for a field in a slab and states deep in a bare slab's gap)"], "bonding": "shortest distance across 2.07 Å (Pt–O, the film's atom first); contacts within 1.17 times their covalent radii and 0.7 Å of both atoms' shortest: Pt–O 2.4 per nm² at 2.07–2.10 Å, O–La 3.6 per nm² at 2.31–2.56 Å, Ca–O 3.6 per nm² at 2.32–2.52 Å, O–Zr 2.4 per nm² at 2.44–2.49 Å", "structure": {"cell_A": [[7.625, 0.0, 0.0], [0.0, 10.784, 0.0], [0.0, 0.0, 57.6]], "symbols": "O O La Zr O O La La Zr Zr O O O O O O O O O O La La Zr Zr O O O O La La Zr Zr O O O O O O O O O O La La Zr Zr O O O O La La Zr Zr O O O O O O O O O O La La Zr Zr O O O O La La Zr Zr O O O O O O O O O O La La Zr Zr O O O O La La Zr Zr O O O O O O O O La Zr O O O O Ca O Pt Pt O Ca O O O O Ca O Pt Pt O Ca O O O O Ca O Pt Pt O Ca O O O O Ca O Pt Pt O Ca O O O O Ca O Pt Pt O Ca O O O O Ca O Pt Pt O Ca O O O O Ca O Pt Pt O Ca O O O O Ca O Pt Pt O Ca O O O O Ca O Pt Pt O Ca O O O O Ca O Pt Pt O Ca O O O O Ca O Pt Pt O Ca O O O O Ca O Pt Pt O Ca O O O O Ca O Pt Pt O Ca O O O O Ca O Pt Pt O Ca O O O O Ca O Pt Pt O Ca O O O O Ca O Pt Pt O Ca O O", "substrate_atoms": 110, "positions_from_the_learned_potential_A": [[5.93, 8.13, 7.23], [1.7, 8.14, 7.22], [3.81, 9.62, 7.45], [7.62, 9.26, 7.55], [1.49, 0.01, 7.77], [6.13, 0.01, 7.77], [1.93, 6.74, 9.23], [5.7, 6.74, 9.22], [1.81, 1.2, 9.39], [5.82, 1.2, 9.39], [3.81, 8.34, 9.26], [0.0, 5.55, 9.37], [0.0, 2.13, 9.31], [3.81, 0.68, 9.09], [0.0, 8.57, 9.38], [3.81, 5.23, 9.3], [1.6, 10.75, 10.91], [2.25, 2.71, 10.77], [5.37, 2.71, 10.76], [6.03, 10.75, 10.91], [7.62, 4.05, 11.07], [3.81, 9.31, 11.3], [7.62, 9.36, 11.29], [3.81, 4.12, 11.07], [6.03, 8.11, 11.55], [5.38, 5.39, 11.58], [2.24, 5.39, 11.58], [1.6, 8.11, 11.55], [5.72, 1.35, 13.11], [1.91, 1.35, 13.11], [5.72, 6.74, 13.11], [1.91, 6.74, 13.11], [0.0, 2.7, 13.11], [3.81, 0.0, 13.11], [3.81, 7.63, 13.11], [0.0, 5.85, 13.11], [3.81, 3.16, 13.11], [0.0, 10.32, 13.11], [5.39, 5.39, 14.69], [6.05, 8.09, 14.69], [1.58, 8.09, 14.69], [2.23, 5.39, 14.69], [3.81, 9.44, 15.02], [0.0, 4.04, 15.02], [3.81, 4.04, 15.02], [0.0, 9.44, 15.02], [2.23, 2.7, 15.34], [1.58, 0.0, 15.34], [6.05, 0.0, 15.34], [5.39, 2.7, 15.34], [1.91, 6.74, 16.92], [5.72, 6.74, 16.92], [1.91, 1.35, 16.92], [5.72, 1.35, 16.92], [3.81, 8.09, 16.92], [0.0, 5.39, 16.92], [0.0, 2.23, 16.92], [3.81, 0.46, 16.92], [0.0, 8.55, 16.92], [3.81, 4.93, 16.92], [1.58, 0.0, 18.5], [2.23, 2.7, 18.5], [5.39, 2.7, 18.5], [6.05, 0.0, 18.5], [0.0, 4.04, 18.83], [3.81, 9.44, 18.83], [0.0, 9.44, 18.83], [3.81, 4.04, 18.83], [6.05, 8.09, 19.16], [5.39, 5.39, 19.16], [2.23, 5.39, 19.16], [1.58, 8.09, 19.16], [5.72, 1.35, 20.74], [1.91, 1.35, 20.74], [5.72, 6.74, 20.74], [1.91, 6.74, 20.74], [0.0, 2.7, 20.74], [3.81, 0.0, 20.74], [3.81, 7.63, 20.74], [0.0, 5.85, 20.74], [3.81, 3.16, 20.74], [0.0, 10.32, 20.74], [5.38, 5.5, 22.38], [6.06, 8.27, 22.06], [1.54, 8.17, 22.21], [2.28, 5.4, 22.25], [3.76, 9.15, 22.61], [0.05, 4.17, 22.73], [3.83, 4.13, 22.7], [0.01, 9.38, 22.68], [2.24, 2.74, 22.89], [1.71, 0.08, 22.7], [6.0, 0.04, 23.02], [5.49, 2.79, 22.95], [2.05, 6.18, 25.34], [5.58, 6.47, 24.97], [1.87, 1.29, 24.28], [5.82, 1.4, 24.41], [3.73, 7.96, 24.65], [0.01, 5.48, 24.63], [0.09, 2.26, 24.5], [3.83, 1.06, 24.94], [7.15, 8.5, 24.55], [3.81, 4.86, 24.61], [1.51, 10.25, 25.14], [6.5, 0.38, 26.06], [3.61, 9.72, 26.37], [7.6, 9.46, 26.25], [5.87, 8.23, 26.93], [1.25, 7.97, 26.97], [1.3, 5.24, 50.38], [5.46, 5.24, 50.37], [3.38, 4.11, 49.98], [7.19, 7.36, 49.69], [5.33, 6.77, 49.27], [1.43, 6.77, 49.27], [3.38, 6.14, 49.05], [7.2, 4.15, 49.14], [1.79, 3.33, 48.33], [4.97, 3.34, 48.33], [1.22, 6.44, 47.32], [5.56, 6.45, 47.33], [3.38, 5.2, 47.01], [7.2, 3.51, 46.75], [5.29, 8.19, 46.39], [1.49, 8.19, 46.39], [3.39, 7.44, 46.14], [7.2, 5.58, 45.75], [1.81, 4.55, 45.32], [4.95, 4.56, 45.32], [1.16, 7.47, 44.5], [5.66, 7.47, 44.5], [3.4, 6.3, 44.16], [7.2, 4.58, 43.66], [5.3, 3.82, 43.44], [1.49, 3.81, 43.44], [3.39, 8.44, 43.22], [7.21, 6.73, 42.73], [1.81, 5.55, 42.38], [4.95, 5.56, 42.38], [1.16, 8.47, 41.56], [5.66, 8.47, 41.56], [3.4, 7.29, 41.21], [7.2, 5.58, 40.72], [5.3, 4.81, 40.5], [1.49, 4.81, 40.5], [3.39, 4.04, 40.28], [7.21, 7.72, 39.78], [1.81, 6.55, 39.44], [4.95, 6.55, 39.44], [1.16, 4.07, 38.62], [5.66, 4.07, 38.62], [3.4, 8.29, 38.27], [7.2, 6.58, 37.78], [5.3, 5.81, 37.56], [1.49, 5.81, 37.56], [3.39, 5.04, 37.33], [7.21, 8.72, 36.84], [1.81, 7.54, 36.5], [4.95, 7.55, 36.49], [1.16, 5.07, 35.67], [5.66, 5.07, 35.68], [3.4, 3.89, 35.33], [7.2, 7.57, 34.84], [5.3, 6.8, 34.61], [1.49, 6.8, 34.61], [3.39, 6.03, 34.39], [7.21, 4.32, 33.9], [1.81, 8.54, 33.55], [4.95, 8.54, 33.55], [1.17, 6.07, 32.73], [5.63, 6.06, 32.74], [3.39, 4.99, 32.34], [7.22, 8.58, 31.89], [5.32, 7.8, 31.69], [1.51, 7.82, 31.68], [3.41, 7.08, 31.35], [7.2, 5.41, 30.99], [1.73, 4.19, 30.67], [4.98, 4.23, 30.65], [1.2, 7.09, 29.81], [5.7, 7.08, 29.81], [3.44, 6.15, 29.12], [7.2, 4.43, 28.93], [5.36, 8.89, 28.83], [1.54, 8.86, 28.8], [3.45, 8.26, 28.41], [7.25, 6.51, 28.06], [1.74, 5.28, 27.53], [5.19, 5.31, 27.4], [1.3, 10.64, 50.38], [5.46, 10.64, 50.37], [3.38, 9.51, 49.98], [7.19, 1.97, 49.69], [5.33, 1.38, 49.27], [1.43, 1.38, 49.27], [3.38, 0.75, 49.05], [7.2, 9.54, 49.14], [1.79, 8.72, 48.33], [4.97, 8.73, 48.33], [1.22, 1.05, 47.32], [5.56, 1.05, 47.33], [3.38, 10.59, 47.01], [7.2, 8.91, 46.75], [5.29, 2.8, 46.39], [1.49, 2.8, 46.39], [3.39, 2.05, 46.14], [7.2, 0.19, 45.75], [1.81, 9.94, 45.32], [4.95, 9.95, 45.32], [1.16, 2.08, 44.5], [5.66, 2.08, 44.5], [3.4, 0.91, 44.16], [7.2, 9.98, 43.66], [5.3, 9.21, 43.44], [1.49, 9.21, 43.44], [3.39, 3.04, 43.22], [7.21, 1.33, 42.73], [1.81, 0.16, 42.38], [4.95, 0.16, 42.38], [1.16, 3.08, 41.56], [5.66, 3.07, 41.56], [3.4, 1.9, 41.21], [7.2, 0.19, 40.72], [5.3, 10.2, 40.5], [1.49, 10.2, 40.5], [3.39, 9.43, 40.28], [7.21, 2.33, 39.78], [1.81, 1.15, 39.44], [4.95, 1.16, 39.44], [1.16, 9.46, 38.62], [5.66, 9.46, 38.62], [3.4, 2.9, 38.27], [7.2, 1.18, 37.78], [5.3, 0.42, 37.56], [1.49, 0.41, 37.56], [3.39, 10.43, 37.33], [7.21, 3.33, 36.84], [1.81, 2.15, 36.5], [4.95, 2.16, 36.49], [1.16, 10.46, 35.67], [5.66, 10.46, 35.68], [3.4, 9.29, 35.33], [7.2, 2.18, 34.84], [5.3, 1.41, 34.61], [1.49, 1.41, 34.61], [3.39, 0.64, 34.39], [7.21, 9.71, 33.9], [1.81, 3.15, 33.55], [4.95, 3.15, 33.55], [1.14, 0.71, 32.72], [5.62, 0.73, 32.7], [3.41, 10.39, 32.29], [7.17, 3.22, 31.9], [5.27, 2.49, 31.66], [1.44, 2.46, 31.67], [3.36, 1.75, 31.4], [7.23, 10.72, 30.98], [1.79, 9.59, 30.66], [5.02, 9.55, 30.69], [1.07, 1.89, 29.74], [5.53, 1.96, 29.74], [3.26, 1.08, 29.19], [7.24, 9.67, 28.79], [5.25, 3.84, 28.68], [1.51, 3.75, 28.72], [3.38, 3.18, 28.28], [6.95, 1.23, 28.14], [1.73, 10.57, 27.74], [4.85, 10.67, 28.09]], "relaxed_positions_A": [[5.93, 8.13, 7.23], [1.7, 8.14, 7.22], [3.81, 9.62, 7.45], [7.62, 9.26, 7.55], [1.49, 0.01, 7.77], [6.13, 0.01, 7.77], [1.93, 6.74, 9.23], [5.7, 6.74, 9.22], [1.81, 1.2, 9.39], [5.82, 1.2, 9.39], [3.81, 8.34, 9.26], [0.0, 5.55, 9.37], [0.0, 2.13, 9.31], [3.81, 0.68, 9.09], [0.0, 8.57, 9.38], [3.81, 5.23, 9.3], [1.6, 10.75, 10.91], [2.25, 2.71, 10.77], [5.37, 2.71, 10.76], [6.03, 10.75, 10.91], [7.62, 4.05, 11.07], [3.81, 9.31, 11.3], [7.62, 9.36, 11.29], [3.81, 4.12, 11.07], [6.03, 8.11, 11.55], [5.38, 5.39, 11.58], [2.24, 5.39, 11.58], [1.6, 8.11, 11.55], [5.72, 1.35, 13.11], [1.91, 1.35, 13.11], [5.72, 6.74, 13.11], [1.91, 6.74, 13.11], [0.0, 2.7, 13.11], [3.81, 0.0, 13.11], [3.81, 7.63, 13.11], [0.0, 5.85, 13.11], [3.81, 3.16, 13.11], [0.0, 10.32, 13.11], [5.39, 5.39, 14.69], [6.05, 8.09, 14.69], [1.58, 8.09, 14.69], [2.23, 5.39, 14.69], [3.81, 9.44, 15.02], [0.0, 4.04, 15.02], [3.81, 4.04, 15.02], [0.0, 9.44, 15.02], [2.23, 2.7, 15.34], [1.58, 0.0, 15.34], [6.05, 0.0, 15.34], [5.39, 2.7, 15.34], [1.91, 6.74, 16.92], [5.72, 6.74, 16.92], [1.91, 1.35, 16.92], [5.72, 1.35, 16.92], [3.81, 8.09, 16.92], [0.0, 5.39, 16.92], [0.0, 2.23, 16.92], [3.81, 0.46, 16.92], [0.0, 8.55, 16.92], [3.81, 4.93, 16.92], [1.58, 0.0, 18.5], [2.23, 2.7, 18.5], [5.39, 2.7, 18.5], [6.05, 0.0, 18.5], [0.0, 4.04, 18.83], [3.81, 9.44, 18.83], [0.0, 9.44, 18.83], [3.81, 4.04, 18.83], [6.05, 8.09, 19.16], [5.39, 5.39, 19.16], [2.23, 5.39, 19.16], [1.58, 8.09, 19.16], [5.72, 1.35, 20.74], [1.91, 1.35, 20.74], [5.72, 6.74, 20.74], [1.91, 6.74, 20.74], [0.0, 2.7, 20.74], [3.81, 0.0, 20.74], [3.81, 7.63, 20.74], [0.0, 5.85, 20.74], [3.81, 3.16, 20.74], [0.0, 10.32, 20.74], [5.39, 5.43, 22.32], [6.06, 8.14, 22.25], [1.56, 8.09, 22.33], [2.23, 5.4, 22.31], [3.78, 9.27, 22.55], [0.02, 4.08, 22.74], [3.82, 4.11, 22.72], [0.02, 9.38, 22.66], [2.24, 2.72, 22.93], [1.7, 0.03, 22.76], [6.0, -0.02, 23.03], [5.45, 2.75, 23.02], [1.93, 6.56, 24.71], [5.63, 6.65, 24.59], [1.88, 1.27, 24.34], [5.84, 1.33, 24.46], [3.77, 8.14, 24.56], [-0.04, 5.45, 24.6], [0.09, 2.21, 24.55], [3.86, 1.01, 24.95], [7.44, 8.45, 24.56], [3.78, 5.1, 24.52], [1.54, 10.34, 25.3], [6.48, 0.25, 26.09], [3.66, 9.68, 26.39], [7.68, 9.37, 26.35], [5.94, 8.06, 26.88], [1.3, 7.79, 26.92], [1.33, 5.0, 50.39], [5.48, 5.0, 50.39], [3.4, 3.87, 49.99], [7.21, 7.12, 49.7], [5.35, 6.53, 49.28], [1.45, 6.53, 49.28], [3.4, 5.9, 49.06], [7.22, 3.91, 49.15], [1.81, 3.09, 48.35], [4.99, 3.09, 48.34], [1.24, 6.2, 47.34], [5.58, 6.2, 47.34], [3.4, 4.95, 47.02], [7.22, 3.27, 46.76], [5.31, 7.95, 46.4], [1.51, 7.94, 46.4], [3.41, 7.2, 46.15], [7.22, 5.34, 45.77], [1.83, 4.31, 45.34], [4.97, 4.32, 45.33], [1.18, 7.23, 44.51], [5.68, 7.22, 44.52], [3.42, 6.05, 44.17], [7.22, 4.34, 43.68], [5.32, 3.57, 43.45], [1.51, 3.57, 43.45], [3.42, 8.19, 43.23], [7.23, 6.48, 42.74], [1.83, 5.3, 42.39], [4.97, 5.31, 42.39], [1.18, 8.22, 41.57], [5.68, 8.22, 41.58], [3.42, 7.05, 41.23], [7.22, 5.34, 40.74], [5.32, 4.57, 40.51], [1.51, 4.57, 40.51], [3.42, 3.8, 40.29], [7.23, 7.48, 39.8], [1.83, 6.3, 39.45], [4.97, 6.31, 39.45], [1.18, 3.83, 38.63], [5.68, 3.82, 38.63], [3.42, 8.04, 38.29], [7.22, 6.33, 37.79], [5.32, 5.56, 37.57], [1.51, 5.56, 37.57], [3.42, 4.79, 37.35], [7.23, 8.47, 36.86], [1.83, 7.3, 36.51], [4.97, 7.3, 36.51], [1.18, 4.82, 35.69], [5.68, 4.82, 35.69], [3.42, 3.65, 35.34], [7.22, 7.33, 34.85], [5.32, 6.56, 34.63], [1.51, 6.56, 34.63], [3.42, 5.79, 34.41], [7.23, 4.08, 33.91], [1.83, 8.29, 33.57], [4.97, 8.3, 33.56], [1.19, 5.83, 32.74], [5.66, 5.82, 32.76], [3.4, 4.77, 32.34], [7.25, 8.33, 31.9], [5.34, 7.56, 31.69], [1.53, 7.57, 31.69], [3.44, 6.83, 31.34], [7.22, 5.21, 30.99], [1.75, 3.91, 30.71], [5.01, 3.95, 30.72], [1.22, 6.83, 29.81], [5.74, 6.84, 29.8], [3.43, 5.96, 29.04], [7.2, 4.15, 28.98], [5.39, 8.65, 28.82], [1.57, 8.61, 28.81], [3.5, 8.07, 28.37], [7.27, 6.19, 27.92], [1.71, 4.96, 27.65], [5.12, 5.0, 27.62], [1.33, 10.39, 50.39], [5.48, 10.39, 50.39], [3.4, 9.26, 49.99], [7.21, 1.73, 49.7], [5.35, 1.14, 49.28], [1.45, 1.13, 49.28], [3.4, 0.51, 49.06], [7.22, 9.3, 49.15], [1.81, 8.48, 48.35], [4.99, 8.48, 48.34], [1.24, 0.8, 47.34], [5.58, 0.81, 47.34], [3.4, 10.35, 47.02], [7.22, 8.66, 46.76], [5.31, 2.56, 46.4], [1.51, 2.55, 46.4], [3.41, 1.81, 46.15], [7.22, -0.05, 45.77], [1.83, 9.7, 45.34], [4.97, 9.71, 45.33], [1.18, 1.84, 44.51], [5.68, 1.83, 44.52], [3.42, 0.66, 44.17], [7.22, 9.73, 43.68], [5.32, 8.96, 43.45], [1.51, 8.96, 43.45], [3.42, 2.8, 43.23], [7.23, 1.09, 42.74], [1.83, -0.09, 42.39], [4.97, -0.08, 42.39], [1.18, 2.83, 41.57], [5.68, 2.83, 41.58], [3.42, 1.66, 41.23], [7.22, -0.06, 40.74], [5.32, 9.96, 40.51], [1.51, 9.96, 40.51], [3.42, 9.19, 40.29], [7.23, 2.08, 39.8], [1.83, 0.91, 39.45], [4.97, 0.92, 39.45], [1.18, 9.22, 38.63], [5.68, 9.22, 38.63], [3.42, 2.65, 38.29], [7.22, 0.94, 37.79], [5.32, 0.17, 37.57], [1.51, 0.17, 37.57], [3.42, 10.18, 37.35], [7.23, 3.08, 36.86], [1.83, 1.9, 36.51], [4.97, 1.91, 36.51], [1.18, 10.22, 35.69], [5.68, 10.21, 35.69], [3.42, 9.04, 35.34], [7.22, 1.94, 34.85], [5.32, 1.17, 34.63], [1.51, 1.17, 34.63], [3.42, 0.4, 34.41], [7.23, 9.47, 33.91], [1.83, 2.9, 33.57], [4.97, 2.91, 33.56], [1.14, 0.44, 32.75], [5.66, 0.46, 32.73], [3.43, 10.13, 32.33], [7.19, 2.99, 31.91], [5.3, 2.23, 31.71], [1.44, 2.2, 31.71], [3.37, 1.48, 31.47], [7.25, 10.46, 30.99], [1.83, 9.32, 30.67], [5.04, 9.29, 30.69], [1.06, 1.58, 29.8], [5.55, 1.66, 29.8], [3.26, 0.77, 29.31], [7.28, 9.42, 28.81], [5.25, 3.53, 28.79], [1.5, 3.48, 28.79], [3.38, 2.85, 28.42], [6.97, 1.04, 28.21], [1.75, 10.33, 27.81], [4.91, 10.46, 28.17]], "largest_force_eV_per_A": 0.06}, "notes_on_the_results": {"warnings": ["La₂Zr₂O₇'s bare levels, and so the dipole, are those of its partly filled plane, and may be far from a real surface's. So may the line-up, where the crystals hardly bond.", "In the slab of CaPtO₃, the elements' potentials have shifted from the bulk's by amounts that differ by 0.56 eV, and their mean places its edges.", "Alone, the slab of CaPtO₃ has states deep in its gap, as a face that isn't fully reconstructed does. Its bare levels, the dipole and the work may therefore be far from a real surface's, and so may the line-up where the crystals hardly bond."]}, "run_times": ["structure search with the learned potential PET-MAD and D3 (270 atoms): 1,001 s on 16 vCPUs (AMD EPYC).", "r²SCAN+rVV10 potentials and edges of a bulk crystal in our DFT code, 2 runs (10 to 22 atoms): 5 to 9 s each on 16 vCPUs (AMD EPYC).", "HSE06 band edges of a bulk crystal in our DFT code (22 atoms): 13 s on 60 vCPUs (AMD EPYC).", "HSE06 band edges of a bulk crystal in our DFT code (10 atoms): 6 s on 16 vCPUs (AMD EPYC).", "r²SCAN+rVV10 relaxation of a slab in our DFT code, 5 runs (110 to 270 atoms): 173 to 2,632 s each on 16 vCPUs (AMD EPYC, Intel Xeon).", "r²SCAN+rVV10 single point of a slab in our DFT code, 5 runs (110 to 270 atoms): 65 to 651 s each on 16 vCPUs (AMD EPYC, Intel Xeon)."]}